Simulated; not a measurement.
{"material": "P-4m2 HgCdTe₂(001) [zincblende (100)] on F-43m ScAuSn(100)", "family": "junctions of semiconductors and insulators", "design": {"substrate": "ScAuSn", "film": "HgCdTe2", "fit": 1}, "method": "One abrupt interface between two stoichiometric slabs in vacuum, at 0 K, with the film strained to the substrate. Indices are on the axes of each space group's standard setting. Each crystal was relaxed beforehand in r²SCAN+rVV10 in VASP. The learned potential PET-MAD ranked its faces and endings, and with D3 chose the arrangement, and but for magnetic metals and some other magnets set the film's thinning and inner displacements and each slab's far face, which DFT holds as they are. r²SCAN+rVV10 in our DFT code (PAW, 480 eV, dipole correction) relaxed up to 6 Å on each side of the interface, and the same atoms of each slab alone, for up to three pairs of endings. The values are those of the pair with the highest work of separation less the cost of its two cuts, which is the potential's less what the bare slabs gain in DFT. A further search with PET-MAD and D3 then tried HgCdTe₂(001) with endings that keep alternate atoms of a plane, as on a chessboard. Its best pair of endings was relaxed in the same way, with its next if that was within 0.5 J/m², unless the potential put them over 1.5 J/m² behind the first search's best. They're ranked against single points of the first search's leading pair on that build, whose relaxed bare substrate they use where they share it. In that ranking the cuts' costs are from the bare slabs' DFT energies, with the potential's allowance for one face of a slab having relaxed more than the other. Any lead of under 0.4 J/m² then counts as a tie, as does one against a further pair that rests on the cost of a slab whose two faces are unlike. Band edges are those of the unstrained bulk crystals in HSE06, plus any spin–orbit shift, lined up by the atoms' potentials in each slab's middle, and followed to the interface along any field there. The spin–orbit shifts of ScAuSn and HgCdTe₂ are HSE06's own, on that build. They're how far the whole zone's edges move, against the mean potential, when the coupling is turned on.", "check_against_measurements": {"summary": "The valence offsets were compared with published measurements on 103 pairs, whatever face was measured, and the conduction offsets on 40, many of them derived from measured gaps. They were 0.91 and 0.93 eV off (root mean square). Half of the valence offsets were within 0.38 eV, but 19 missed by over 1 eV, and the worst by 3.9 eV. Sorted afterwards, those with a face that is said to be made neutral by a partly filled plane, or with a warning of a field, did no better than predicting no change, and those with a gap of over 6 eV were about 1.2 eV off. The work and the dipole are unchecked. About a fifth of the library was added after this comparison: most of its magnets, ordered alloys and semimetals, every crystal of over 24 atoms, and those with Pr, Nd or a noble gas.", "properties": {"valence offset": {"bar": "missed, with a mean error in a change of 0.92 eV, against a bar of 0.35 and 1.76 for predicting no change", "least_change_taken_as_resolved": "0.95 eV"}, "conduction offset": {"bar": "missed, with a mean error in a change of 0.70 eV, against a bar of 0.35 and 1.42 for predicting no change", "least_change_taken_as_resolved": "0.95 eV"}}}, "known_limit": "Our DFT code often warns that a k-mesh, which is shifted off Γ, lacks the crystal's symmetry. For 107 bulk crystals with that warning, the HSE06 gaps were within 0.1 eV of VASP's. Its effect on the slabs is untested.", "warnings": ["Under this face, HgCdTe₂'s ordered cell has planes with unlike shares of Hg and Cd, where a random alloy's are alike. So its bare levels and the values belong to this ordering and ending, and needn't be the alloy's.", "HgCdTe₂ is a small ordered cell, which stands for a crystal whose mixed atoms are usually disordered. Its gap and band edges may differ from a random one's by a few tenths of an eV.", "Nothing tests how far the two crystals would react in time, or whether this interface could be grown. Other faces, endings or oxygen contents can give very different values."], "caution": "Some of these results are doubtful; see the notes after them.", "substrate": {"formula": "ScAuSn", "space_group": "F-43m", "lattice_lengths_A": [6.45, 6.45, 6.45], "face": "(100)", "cells_in_the_ending": 2, "outer_planes_before_relaxing": "Au, Sc₂Sn₂ at 1.6 Å", "on_the_relaxed_bare_face": "each element's outermost atom lies at a depth of 0.0 Å for Au, 1.0 Å for Sn and 1.2 Å for Sc", "hse06_gap_eV": 0.16, "r2scan_rvv10_gap_without_spin_orbit_coupling_eV": 0.22, "spin_orbit_coupling_included": true, "bare_ionisation_energy_eV": 3.95, "bare_electron_affinity_eV": 3.78}, "film": {"formula": "HgCdTe2", "space_group": "P-4m2", "lattice_lengths_A": [4.609, 4.609, 6.555], "face": "(001)", "cells_in_the_ending": 2, "outer_planes_before_relaxing": "Hg, Te₂ at 1.6 Å", "on_the_relaxed_bare_face": "each element's outermost atom lies at a depth of 0.0 Å for Hg, 0.1 Å for Te and 1.8 Å for Cd", "note": "The lattice lengths are the unstrained crystal's, and the bare levels the strained film's.", "hse06_gap_eV": 0.38, "r2scan_rvv10_gap_without_spin_orbit_coupling_eV": 0.29, "spin_orbit_coupling_included": true, "bare_ionisation_energy_eV": 4.97, "bare_electron_affinity_eV": 4.58}, "fit": "2 cells of HgCdTe₂(001) on 2 of ScAuSn(100), in 41.6 Å² and 74 atoms; the film is strained by −1.0% and −1.0% in the plane and +1.6% along its normal", "values": {"valence_offset_eV": null, "conduction_offset_eV": null, "work_of_separation_J_per_m2": 1.41, "shortest_distance_across_A": 2.79, "interface_dipole_eV": null, "alignment": null}, "standard_errors": {"work_of_separation_J_per_m2": 0.02, "valence_offset_eV": null, "conduction_offset_eV": null, "interface_dipole_eV": null, "shortest_distance_across_A": 0.06}, "definitions": {"valence_offset_eV": "The film's valence edge less the substrate's.", "conduction_offset_eV": "The film's conduction edge less the substrate's.", "work_of_separation_J_per_m2": "The energy to part the interface into two relaxed slabs, with the film still strained.", "shortest_distance_across_A": "The shortest distance between an atom of the substrate and one of the film.", "interface_dipole_eV": "How far joining raises the film's levels against the substrate's, from where a common vacuum level puts them.", "standard_errors": "Rough allowances for tied endings, a field in a slab, charge in r²SCAN's bands or a semimetal's gap on the k-mesh. They aren't statistical, and leave out the method's own error."}, "search": ["the learned potential PET-MAD, with D3's dispersion, relaxed 32 placings in its first search and 48 more in its further one, and has a work of separation of 1.38 J/m² for the reported placing", "ScAuSn(100) is made neutral by a partly filled outer plane, and ends, before relaxing and in 2 cells of its face, in Au, Sc₂Sn₂ at 1.6 Å", "HgCdTe₂(001) is made neutral by a partly filled outer plane, and ends, before relaxing and in 2 cells of its face, in Hg, Te₂ at 1.6 Å", "HgCdTe₂'s indices are on its ordered cell's axes, and its (001) is the (100) face of its parent zincblende"], "other_endings": null, "bonding": "shortest distance across 2.79 Å (Te–Au, the film's atom first); contacts within 1.17 times their covalent radii and 0.7 Å of both atoms' shortest: Te–Au 4.8 per nm² at 2.79 Å, Hg–Sc 4.8 per nm² at 2.86 Å, Hg–Sn 4.8 per nm² at 2.86–2.87 Å, Te–Sc 4.8 per nm² at 3.24 Å", "structure": {"cell_A": [[4.561, 4.561, 0.0], [-4.561, 4.561, 0.0], [0.0, 0.0, 60.48]], "symbols": "Au Sc Sn Sc Sn Au Au Sc Sn Sc Sn Au Au Sc Sn Sc Sn Au Au Sc Sn Sc Sn Au Au Sc Sn Sc Sn Au Au Sc Sn Sc Sn Au Au Sc Sn Sc Sn Au Hg Te Te Cd Cd Te Te Hg Hg Te Te Cd Cd Te Te Hg Hg Te Te Cd Cd Te Te Hg Hg Te Te Cd Cd Te Te Hg", "substrate_atoms": 42, "positions_from_the_learned_potential_A": [[-0.0, 2.28, 6.65], [0.0, 8.96, 7.9], [2.1, 6.84, 7.68], [0.0, 4.72, 7.91], [-2.1, 6.84, 7.68], [2.28, 4.56, 9.44], [-2.28, 4.56, 9.44], [-2.28, 6.84, 11.02], [0.0, 4.57, 11.05], [2.28, 6.84, 11.02], [0.0, 9.12, 11.05], [0.0, 2.28, 12.64], [0.0, 6.84, 12.64], [0.0, 0.0, 14.25], [-2.28, 2.28, 14.25], [0.0, 4.56, 14.25], [2.28, 2.28, 14.25], [2.28, 4.56, 15.86], [-2.28, 4.56, 15.86], [2.28, 2.28, 17.47], [-0.0, 4.56, 17.47], [2.28, 6.84, 17.47], [4.56, 4.56, 17.47], [0.0, 2.28, 19.09], [0.0, 6.84, 19.09], [0.0, 0.0, 20.7], [-2.28, 2.28, 20.7], [0.0, 4.56, 20.7], [2.28, 2.28, 20.7], [2.28, 4.56, 22.31], [-2.28, 4.56, 22.31], [2.28, 2.28, 23.91], [0.0, 4.56, 23.91], [-2.28, 2.28, 23.91], [0.0, 0.0, 23.91], [0.0, 2.28, 25.51], [-0.0, 6.84, 25.51], [-0.01, 0.01, 27.13], [-2.28, 2.29, 27.12], [0.01, 4.57, 27.14], [2.28, 2.29, 27.13], [-2.28, 4.57, 28.62], [-2.29, 4.55, 53.83], [2.29, 6.48, 53.7], [2.28, 2.62, 53.71], [0.01, 2.27, 51.98], [0.01, 6.83, 51.99], [-0.01, 4.55, 50.33], [0.01, 9.11, 50.33], [-2.28, 4.55, 48.66], [2.28, 4.55, 48.66], [2.28, 6.83, 46.98], [-2.28, 6.83, 46.98], [-0.0, 2.27, 45.33], [-0.0, 6.83, 45.33], [-0.0, 4.55, 43.67], [-0.0, 9.11, 43.67], [-2.28, 4.55, 42.0], [2.28, 4.55, 42.0], [2.28, 6.83, 40.33], [-2.28, 6.83, 40.33], [-0.0, 2.27, 38.67], [-0.0, 6.83, 38.67], [-0.0, 4.55, 37.01], [-0.0, 9.11, 37.01], [-2.28, 4.55, 35.34], [2.28, 4.55, 35.34], [2.28, 6.82, 33.64], [-2.28, 6.83, 33.64], [0.0, 2.25, 32.02], [-0.0, 6.81, 32.02], [-0.12, 4.53, 30.35], [-4.45, 4.53, 30.36], [2.28, 4.59, 28.88]], "relaxed_positions_A": [[-0.0, 2.28, 6.65], [0.0, 8.96, 7.9], [2.1, 6.84, 7.68], [0.0, 4.72, 7.91], [-2.1, 6.84, 7.68], [2.28, 4.56, 9.44], [-2.28, 4.56, 9.44], [-2.28, 6.84, 11.02], [0.0, 4.57, 11.05], [2.28, 6.84, 11.02], [0.0, 9.12, 11.05], [0.0, 2.28, 12.64], [0.0, 6.84, 12.64], [0.0, 0.0, 14.25], [-2.28, 2.28, 14.25], [0.0, 4.56, 14.25], [2.28, 2.28, 14.25], [2.28, 4.56, 15.86], [-2.28, 4.56, 15.86], [2.28, 2.28, 17.47], [0.0, 4.56, 17.47], [2.28, 6.84, 17.47], [4.56, 4.56, 17.47], [0.0, 2.28, 19.09], [0.0, 6.84, 19.09], [0.0, 0.0, 20.7], [-2.28, 2.28, 20.7], [0.0, 4.56, 20.7], [2.28, 2.28, 20.7], [2.28, 4.56, 22.31], [-2.28, 4.56, 22.31], [2.28, 2.28, 23.91], [-0.0, 4.56, 23.91], [-2.28, 2.28, 23.91], [0.0, 0.0, 23.91], [-0.0, 2.28, 25.52], [0.0, 6.84, 25.52], [0.0, 0.0, 27.14], [-2.28, 2.29, 27.14], [-0.0, 4.56, 27.14], [2.28, 2.28, 27.14], [-2.28, 4.56, 28.62], [-2.29, 4.55, 53.83], [2.29, 6.48, 53.7], [2.28, 2.62, 53.71], [0.01, 2.27, 51.98], [0.01, 6.83, 51.99], [-0.01, 4.55, 50.33], [0.01, 9.11, 50.33], [-2.28, 4.55, 48.66], [2.28, 4.55, 48.66], [2.28, 6.83, 46.98], [-2.28, 6.83, 46.98], [0.0, 2.27, 45.33], [0.0, 6.83, 45.33], [0.0, 4.55, 43.67], [0.0, 9.11, 43.67], [-2.28, 4.55, 42.0], [2.28, 4.55, 42.0], [2.28, 6.83, 40.33], [-2.28, 6.83, 40.33], [0.0, 2.27, 38.67], [0.0, 6.83, 38.67], [0.0, 4.55, 37.01], [0.0, 9.11, 37.01], [-2.28, 4.55, 35.34], [2.28, 4.55, 35.34], [2.28, 6.83, 33.67], [-2.28, 6.83, 33.67], [0.0, 2.27, 32.03], [0.0, 6.83, 32.03], [-0.11, 4.55, 30.38], [-4.46, 4.55, 30.38], [2.28, 4.56, 28.86]], "largest_force_eV_per_A": 0.011}, "notes_on_the_results": {"warnings": ["Alone, the slab of ScAuSn has states deep in its gap, as a face that isn't fully reconstructed does. Its bare levels, the dipole and the work may therefore be far from a real surface's, and so may the line-up where the crystals hardly bond.", "HgCdTe₂'s bare levels, and so the dipole, are those of its partly filled plane, and may be far from a real surface's. So may the line-up, where the crystals hardly bond.", "Alone, the slab of HgCdTe₂ has rearranged, moving an atom of Hg by 1.5 Å. Its bare levels are that slab's, and the work is measured against it.", "Another arrangement ties with the reported one, so its values could have come first.", "The comparison with measurements had no search of the whole zone, and took every spin–orbit shift from r²SCAN, so it doesn't test how the edges of ScAuSn and HgCdTe₂ are found here."], "why_null": "Values of other_endings, valence_offset_eV, conduction_offset_eV, interface_dipole_eV and alignment that aren't known to be sound are left out."}, "run_times": ["structure search with the learned potential PET-MAD and D3 (74 atoms): 172 s on 16 vCPUs (AMD EPYC).", "r²SCAN+rVV10 potentials and edges of a bulk crystal in our DFT code, 2 runs (3 to 4 atoms): 4 s each on 16 vCPUs (AMD EPYC).", "HSE06 band edges of a bulk crystal in our DFT code, 2 runs (3 to 4 atoms): 8 to 10 s each on 16 vCPUs (AMD EPYC).", "r²SCAN+rVV10 relaxation of a slab in our DFT code, 3 runs (32 to 74 atoms): 71 to 278 s each on 16 vCPUs (AMD EPYC).", "r²SCAN+rVV10 single point of a slab in our DFT code, 3 runs (32 to 74 atoms): 62 to 181 s each on 16 vCPUs (AMD EPYC, Intel Xeon).", "structure search with the learned potential PET-MAD and D3 (74 atoms): 209 s on 16 vCPUs (Intel Xeon).", "r²SCAN+rVV10 single point of a slab in our DFT code, 3 runs (74 atoms): 64 to 172 s each on 16 vCPUs (AMD EPYC, Intel Xeon).", "r²SCAN+rVV10 single point of a slab in our DFT code, 4 runs (32 to 42 atoms): 52 to 85 s each on 8 vCPUs (AMD EPYC, Intel Xeon).", "potentials and band edges of a bulk crystal in our DFT code, in r²SCAN+rVV10, 2 runs (3 to 4 atoms): 6 s each on 16 vCPUs (AMD EPYC, Intel Xeon).", "r²SCAN+rVV10 relaxation of a slab in our DFT code, 2 runs (74 atoms): 444 to 707 s each on 16 vCPUs (Intel Xeon).", "r²SCAN+rVV10 relaxation of a slab in our DFT code, 2 runs (32 atoms): 106 to 166 s each on 8 vCPUs (Intel Xeon).", "energies of bare slabs, with their faces cut and relaxed, in the learned potential PET-MAD with D3, 2 runs (32 atoms): 25 to 26 s each on 4 vCPUs (AMD EPYC).", "HSE06 band edges of ScAuSn, at listed points and over the zone, in our DFT code (3 atoms): 11 s on 16 vCPUs (AMD EPYC).", "HSE06 band edges of ScAuSn over the zone, without and with spin–orbit coupling, each started from r²SCAN, in our DFT code (3 atoms): 75 s on 16 vCPUs (Intel Xeon).", "HSE06 band edges of HgCdTe₂, at listed points and over the zone, in our DFT code (4 atoms): 13 s on 16 vCPUs (AMD EPYC).", "HSE06 band edges of HgCdTe₂ over the zone, without and with spin–orbit coupling, each started from r²SCAN, in our DFT code (4 atoms): 36 s on 16 vCPUs (Intel Xeon)."]}